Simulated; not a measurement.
{"series": "Zn clusters on bare cubic TaN(100), distorted", "what_changes": "the number of atoms", "about": "These values are gathered from the members' own records, and the series may have further members that aren't given here. A pair of members is compared in the methods that have both. The methods disagree on it if two put it in opposite orders, each by more than any stated margin, and it's otherwise too close to tell if one is within that margin. Signs are counted likewise. A percentage is null where the mean size is within the margin. Agreement between methods doesn't show that they're right.", "quantities": [{"quantity": "binding of the last atom, against a lone adatom, in eV", "methods_and_checks": ["Slab DFT in our DFT code, on the lowest flat and heaped clusters that a search with learned potentials and DFT found. Each semilocal method relaxed those, and any hybrid's or VASP's values are single points. A positive binding is a gain. One that breaks or much stretches a bond of the slab counts as reacted, and is used only where no other was found, or where most clusters react. A cluster is heaped if an atom sits on top of others, or stands over 1.2 Å above one and clearly further from the slab, so an upright one counts. Any other is called flat, and can be tilted, puckered or even three-dimensional. Either may be a saddle. This method missed our own marks against measurements. In r²SCAN+rVV10, dimers' binding on metals had a median error of 47% (0.09 eV; always guessing the measured median gives 34%), too strong in 6 of 14, with the right sign in 10 of 11 changes over 0.1 eV. Lone atoms' binding, nearly all on metals, had a median error of 26% (0.53 eV; always guessing the measured median gives 15%), too strong in 21 of 26, with the right sign in 48 of 62 changes over 0.1 eV. Whether the flat cluster of six is the lower gave the observed wetting in 50 of 59 pairs, and wrongly said 'wets' in 9 and 'does not wet' in 0, while guessing that metals alone are wetted gets 50. No nitride, silica or passivated face was among these. The search can miss a form's lowest cluster, and the slab, its mesh or a sheet's cell can be too small. A search of twice the effort from another seed, on 25 random pairs whose surface mostly stays intact, ended over 0.1 eV lower for 8 of 129 structures and as much higher for 1 (by at most 1.2 eV, or 11% of that one's binding against free atoms). It found 6 forms that the first hadn't, and missed 3. With a denser mesh (and a metal one layer thicker) or a wider sheet, the binding per atom of 12 clusters of four against free atoms moved by at most 0.09 eV (2%). Heaped less flat moved by at most 0.11 eV (10% of its mean size), but for one case whose new search missed the lowest heap, by 2.0 eV."], "members": [{"member": "2 atoms", "note": "Its own record lists doubts.", "PBEsol": 0.47, "r²SCAN+rVV10": 0.31, "RPBE": 0.21}, {"member": "3 atoms", "note": "Its own record lists doubts.", "PBEsol": 0.49, "r²SCAN+rVV10": 0.57, "RPBE": 0.38}, {"member": "4 atoms", "note": "Its own record lists doubts.", "PBEsol": 0.52, "r²SCAN+rVV10": 0.34, "RPBE": 0.36}, {"member": "5 atoms", "note": "Its own record lists doubts.", "PBEsol": 0.77, "r²SCAN+rVV10": 0.9, "RPBE": 0.4}, {"member": "6 atoms", "note": "Its own record lists doubts.", "PBEsol": 0.62, "r²SCAN+rVV10": 0.65, "RPBE": 0.27}], "agreement": {"margin": 0.05, "all methods": {"on_each_member's_sign": {"agree": 5, "disagree": 0}, "on_each_pair's_order": {"agree": 3, "disagree": 2, "too_close_to_tell": 5}}, "r²SCAN+rVV10 against PBEsol": {"on_each_member's_sign": {"agree": 5, "disagree": 0}, "on_each_pair's_order": {"agree": 7, "disagree": 0, "too_close_to_tell": 3}, "mean_difference": -0.02, "mean_absolute_difference_as_percent_of_the_mean_size": 20.2, "mean_absolute_difference_in_changes_between_members_as_percent_of_their_mean_size": 117.8}, "RPBE against PBEsol": {"on_each_member's_sign": {"agree": 5, "disagree": 0}, "on_each_pair's_order": {"agree": 3, "disagree": 2, "too_close_to_tell": 5}, "mean_difference": -0.25, "mean_absolute_difference_as_percent_of_the_mean_size": 43.6, "mean_absolute_difference_in_changes_between_members_as_percent_of_their_mean_size": 97.3}}}, {"quantity": "energy per atom over the bulk metal, in eV", "methods_and_checks": ["Slab DFT in our DFT code, on the lowest flat and heaped clusters that a search with learned potentials and DFT found. Each semilocal method relaxed those, and any hybrid's or VASP's values are single points. A positive binding is a gain. One that breaks or much stretches a bond of the slab counts as reacted, and is used only where no other was found, or where most clusters react. A cluster is heaped if an atom sits on top of others, or stands over 1.2 Å above one and clearly further from the slab, so an upright one counts. Any other is called flat, and can be tilted, puckered or even three-dimensional. Either may be a saddle. This method missed our own marks against measurements. In r²SCAN+rVV10, dimers' binding on metals had a median error of 47% (0.09 eV; always guessing the measured median gives 34%), too strong in 6 of 14, with the right sign in 10 of 11 changes over 0.1 eV. Lone atoms' binding, nearly all on metals, had a median error of 26% (0.53 eV; always guessing the measured median gives 15%), too strong in 21 of 26, with the right sign in 48 of 62 changes over 0.1 eV. Whether the flat cluster of six is the lower gave the observed wetting in 50 of 59 pairs, and wrongly said 'wets' in 9 and 'does not wet' in 0, while guessing that metals alone are wetted gets 50. No nitride, silica or passivated face was among these. The search can miss a form's lowest cluster, and the slab, its mesh or a sheet's cell can be too small. A search of twice the effort from another seed, on 25 random pairs whose surface mostly stays intact, ended over 0.1 eV lower for 8 of 129 structures and as much higher for 1 (by at most 1.2 eV, or 11% of that one's binding against free atoms). It found 6 forms that the first hadn't, and missed 3. With a denser mesh (and a metal one layer thicker) or a wider sheet, the binding per atom of 12 clusters of four against free atoms moved by at most 0.09 eV (2%). Heaped less flat moved by at most 0.11 eV (10% of its mean size), but for one case whose new search missed the lowest heap, by 2.0 eV."], "members": [{"member": "2 atoms", "note": "Its own record lists doubts.", "PBEsol": 0.66, "r²SCAN+rVV10": 0.72, "RPBE": 0.48}, {"member": "3 atoms", "note": "Its own record lists doubts.", "PBEsol": 0.57, "r²SCAN+rVV10": 0.59, "RPBE": 0.39}, {"member": "4 atoms", "note": "Its own record lists doubts.", "PBEsol": 0.52, "r²SCAN+rVV10": 0.57, "RPBE": 0.35}, {"member": "5 atoms", "note": "Its own record lists doubts.", "PBEsol": 0.44, "r²SCAN+rVV10": 0.46, "RPBE": 0.32}, {"member": "6 atoms", "note": "Its own record lists doubts.", "PBEsol": 0.41, "r²SCAN+rVV10": 0.42, "RPBE": 0.32}], "agreement": {"margin": 0.04, "all methods": {"on_each_member's_sign": {"agree": 5, "disagree": 0}, "on_each_pair's_order": {"agree": 6, "disagree": 0, "too_close_to_tell": 4}}, "r²SCAN+rVV10 against PBEsol": {"on_each_member's_sign": {"agree": 5, "disagree": 0}, "on_each_pair's_order": {"agree": 8, "disagree": 0, "too_close_to_tell": 2}, "mean_difference": 0.032, "mean_absolute_difference_as_percent_of_the_mean_size": 6.2, "mean_absolute_difference_in_changes_between_members_as_percent_of_their_mean_size": 20.6}, "RPBE against PBEsol": {"on_each_member's_sign": {"agree": 5, "disagree": 0}, "on_each_pair's_order": {"agree": 6, "disagree": 0, "too_close_to_tell": 4}, "mean_difference": -0.148, "mean_absolute_difference_as_percent_of_the_mean_size": 28.5, "mean_absolute_difference_in_changes_between_members_as_percent_of_their_mean_size": 38.1}}}, {"quantity": "heaped less flat, for the whole cluster (positive if flat is lower), in eV", "methods_and_checks": ["Slab DFT in our DFT code, on the lowest flat and heaped clusters that a search with learned potentials and DFT found. Each semilocal method relaxed those, and any hybrid's or VASP's values are single points. A positive binding is a gain. One that breaks or much stretches a bond of the slab counts as reacted, and is used only where no other was found, or where most clusters react. A cluster is heaped if an atom sits on top of others, or stands over 1.2 Å above one and clearly further from the slab, so an upright one counts. Any other is called flat, and can be tilted, puckered or even three-dimensional. Either may be a saddle. This method missed our own marks against measurements. In r²SCAN+rVV10, dimers' binding on metals had a median error of 47% (0.09 eV; always guessing the measured median gives 34%), too strong in 6 of 14, with the right sign in 10 of 11 changes over 0.1 eV. Lone atoms' binding, nearly all on metals, had a median error of 26% (0.53 eV; always guessing the measured median gives 15%), too strong in 21 of 26, with the right sign in 48 of 62 changes over 0.1 eV. Whether the flat cluster of six is the lower gave the observed wetting in 50 of 59 pairs, and wrongly said 'wets' in 9 and 'does not wet' in 0, while guessing that metals alone are wetted gets 50. No nitride, silica or passivated face was among these. The search can miss a form's lowest cluster, and the slab, its mesh or a sheet's cell can be too small. A search of twice the effort from another seed, on 25 random pairs whose surface mostly stays intact, ended over 0.1 eV lower for 8 of 129 structures and as much higher for 1 (by at most 1.2 eV, or 11% of that one's binding against free atoms). It found 6 forms that the first hadn't, and missed 3. With a denser mesh (and a metal one layer thicker) or a wider sheet, the binding per atom of 12 clusters of four against free atoms moved by at most 0.09 eV (2%). Heaped less flat moved by at most 0.11 eV (10% of its mean size), but for one case whose new search missed the lowest heap, by 2.0 eV."], "members": [{"member": "3 atoms", "note": "Its own record lists doubts.", "PBEsol": 0.63, "r²SCAN+rVV10": 0.7, "RPBE": 0.28}, {"member": "4 atoms", "note": "Its own record lists doubts.", "PBEsol": 0.49, "r²SCAN+rVV10": 0.38, "RPBE": 0.49}, {"member": "5 atoms", "note": "Its own record lists doubts.", "PBEsol": 0.48, "r²SCAN+rVV10": 0.55, "RPBE": 0.24}, {"member": "6 atoms", "note": "Its own record lists doubts.", "PBEsol": 0.42, "r²SCAN+rVV10": 0.55, "RPBE": 0.32}], "agreement": {"margin": 0.05, "all methods": {"on_each_member's_sign": {"agree": 4, "disagree": 0}, "on_each_pair's_order": {"agree": 0, "disagree": 4, "too_close_to_tell": 2}}, "r²SCAN+rVV10 against PBEsol": {"on_each_member's_sign": {"agree": 4, "disagree": 0}, "on_each_pair's_order": {"agree": 3, "disagree": 1, "too_close_to_tell": 2}, "mean_difference": 0.04, "mean_absolute_difference_as_percent_of_the_mean_size": 18.8, "mean_absolute_difference_in_changes_between_members_as_percent_of_their_mean_size": 112.5}, "RPBE against PBEsol": {"on_each_member's_sign": {"agree": 4, "disagree": 0}, "on_each_pair's_order": {"agree": 1, "disagree": 2, "too_close_to_tell": 3}, "mean_difference": -0.172, "mean_absolute_difference_as_percent_of_the_mean_size": 34.2, "mean_absolute_difference_in_changes_between_members_as_percent_of_their_mean_size": 185.9}}}]}